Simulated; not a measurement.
{"formula": "EuAl2Si2O8", "space_group": "P-3c1", "property": "magnetic ground state among collinear orders", "method": {"name": "r²SCAN", "program": "dft", "known_error": "On compounds whose moments are Eu's in our tests, it told rightly whether a magnet has a net moment or is an antiferromagnet in 40 of 65, gave a net moment to 25 of the 51 antiferromagnets, and gave moments to all 6 that have no magnetic order. Its competing phases and elements may have used any of our builds. Put on one zero, their energies agreed within 0.13 meV per atom in nine of ten, but about one magnetic run in fifty ended in another state."}, "notes": ["The moments are spins alone, and a site's is that within a sphere whose radius is about 0.4 of its atom's shortest bond.", "r²SCAN can make the volume of a compound of divalent Eu 5% too small.", "r²SCAN puts europium's filled 4f states too high, so the real gap may be much wider than r²SCAN's."], "caution": "Some of these results are doubtful; see the notes after them.", "values": {"magnetic_order": "ferromagnetic", "kind_of_order_is_decided_in_this_method": false, "net_moment_μB_per_formula_unit": 7.0, "magnetisation_T": 0.46, "site_moments_μB": {"Eu": 6.83}, "list_of_orders": [{"order": "parallel spins", "energy_meV_per_magnetic_atom": 0}, {"order": "spins opposed in none of the Eu–Eu pairs at 5.20 Å and all at 7.60 Å", "energy_meV_per_magnetic_atom": 0.0}, {"order": "spins opposed in none of the Eu–Eu pairs at 5.20 Å and half at 7.60 Å", "energy_meV_per_magnetic_atom": 0.0}, {"order": "spins opposed in 2/3 of the Eu–Eu pairs at 5.20 Å and all at 7.60 Å", "energy_meV_per_magnetic_atom": 0.3}]}, "structure": {"cell": {"a": 5.198, "c": 15.201}, "sites": [["Eu", "2b", 0, 0, 0], ["Al", "4d", "1/3", "2/3", 0.1444], ["Si", "4d", "1/3", "2/3", 0.3607], ["O", "4d", "1/3", "2/3", 0.2564], ["O", "12g", 0.0124, 0.4105, 0.3995]], "relaxed_in": "r²SCAN", "starting_structure": "a guess, made by putting other elements into another crystal's structure, and relaxing or resizing it with learned potentials"}, "ground_state": {"method": "r²SCAN", "program": "dft", "energy_above_hull_meV_per_atom": 0}, "notes_on_the_results": {"notes": ["By their coarse meshes of k-points, the list's energies can be several meV off.", "The lowest orders that were compared lie within 1 meV per magnetic atom of each other, so in this method the crystal would order only below about 10 K, if at all, unless other pairs of spins couple more strongly.", "The magnetic order is undecided, since the lowest states are too close to rank with confidence. One of them has opposed spins and no net moment, and the values are for another.", "This is the lowest state found from six collinear starts. The list's distances and energies, per Eu, are from rougher runs with fewer k-points, on the structure relaxed from parallel spins. With the full k-points, and relaxed only where that promised a gain, the best other state lies within 0.1 meV per Eu of it. The gap depends on the order: in r²SCAN and on the same k-points, another state, with opposed spins and no net moment, has a gap that is 0.07 eV wider. The list leaves out further states, from +0.3 up."]}}